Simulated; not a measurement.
{"formula": "BeAt2O6", "space_group": "P2_1", "property": "Bader charges", "method": {"name": "r²SCAN, with Bader's analysis of the density", "program": "our DFT code", "known_error": "In our tests on over 100 crystals, our DFT code's and VASP's mean charges of an element differed by 0.01 e in the median, and by about 0.3 e at most, in perchlorates, where our DFT code's match a calculation with all the electrons."}, "notes": ["Sites are numbered by element in the order of the structure's list, and are given only where an element's atoms differ by 0.05 e or more.", "A Bader charge is not an oxidation state: in a salt it's usually smaller, and in an alloy it also counts how the atoms share the space.", "Our own script averages the atoms' charges, and gives any maximum of the density on a bond between two like atoms of a non-metal or metalloid to those atoms.", "The values leave out spin–orbit coupling.", "The remaining notes are on the crystal's structure and ground state.", "Nearly all the compounds of At from which the hull is built are copies of like elements' compounds, so a missing competing phase is likelier than usual.", "Spin–orbit coupling, left out unless a result names it, is strong in At. In our r²SCAN tests it raised four astatides' formation energies by 0.2 eV per At atom, lowered KAtF₄'s by as much, and narrowed the astatides' gaps by up to 0.9 eV.", "The gap in r²SCAN is typically 20 to 30% too narrow, by our tests.", "With spin–orbit coupling a gap in r²SCAN is usually too narrow, so it needn't be nearer the real one than the gap without."], "caution": "The crystal's structure or ground state is in some doubt; see the notes after the results.", "values": {"mean_charges_e": {"Be": 1.77, "At": 2.78, "O": -1.22}, "charges_of_unlike_sites_e": {"At1": 2.82, "At2": 2.74, "O1": -1.29, "O2": -1.29, "O3": -1.24, "O4": -1.15, "O5": -1.12, "O6": -1.24}, "mean_basin_volumes_Å3": {"Be": 1.4, "At": 16.9, "O": 14.7}}, "structure": {"cell": {"a": 5.019, "b": 5.091, "c": 9.719, "beta": 96.32}, "sites": [["Be", "2a", 0.1494, 0, 0.2267], ["At", "2a", 0.2428, 0.9706, 0.9085], ["At", "2a", 0.2731, 0.4461, 0.5899], ["O", "2a", -0.0005, 0.1782, 0.3367], ["O", "2a", 0.0512, 0.233, 0.7771], ["O", "2a", 0.1012, 0.1289, 0.0697], ["O", "2a", 0.3404, 0.731, 0.4646], ["O", "2a", 0.4199, 0.6562, 0.0648], ["O", "2a", 0.4694, 0.0591, 0.26]], "relaxed_in": "r²SCAN", "starting_structure": "a guess, made by putting other elements into another crystal's structure, with its cell estimated from like compounds, by learned potentials and a fit to DFT's volumes"}, "ground_state": {"method": "r²SCAN", "program": "our DFT code", "energy_above_hull_meV_per_atom": 82, "magnetic_order": "none"}, "notes_on_the_results": {"notes": ["The remaining notes are on the crystal's structure and ground state.", "The crystal's relaxation moved far from the starting structure."]}, "run_times": {"this_property": ["Our DFT code, r²SCAN single point with Bader charges (18 atoms, 168 k-points): 21 s on 16 vCPUs (Intel Xeon)."]}}